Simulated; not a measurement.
{"title": "Diffusion of Be through C49 TiSi₂, as an interstitial", "series": ["Be in silicides, between the sites", "Guests in C49 TiSi₂, between the sites"], "method": "Plane-wave PAW DFT in our DFT code, in a neutral periodic cell of the ideal crystal, of fixed size, at 0 K, with no zero-point energy or spin–orbit coupling. The learned potential PET-OMat-S 1.0 proposed starting structures, and gives none of the values. r²SCAN relaxed them with quicker settings: a 2×2×2 k-mesh, a smearing of 0.2 eV, coarser grids, larger cores for a host's late metals, and plane waves that fade out around 390 eV. r²SCAN's energies are single points at those structures, on a 5×5×5 mesh (interpolated from a coarser one) with that cutoff at 390 eV and a search for lower electronic and magnetic states, and are extrapolated from a smearing of 0.1 eV to none. PBEsol, RPBE and optB86b-vdW gave single points on the coarse mesh, with spin only where r²SCAN has moments and with those structures stretched to each one's own lattice, and take r²SCAN's correction for the mesh.", "search": "The potential found 17 forms and tried 66 paths between them. r²SCAN then made 24 relaxations, screened the saddles that could matter by single points, and made 16 climbing-image elastic bands, from bent starts. No saddle's vibrations were calculated. The search lets the guest push out a host atom that stays near, but adds no other defect to the ideal crystal. This is diffusion through the perfect lattice, while in a real film grain boundaries are often much faster.", "definitions": "The migration barrier is the highest saddle of the lowest path found on which the guest can travel without end, over the defect's lowest form. The highest saddle over the guest's own element is the solution energy plus the barrier. The guest comes from hexagonal close-packed Be. A relaxation volume is by how much the defect would swell the crystal at a fixed shape (which the bulk modulus also assumes), and directions are on the conventional cell's three axes.", "known_errors": "Interstitials' barriers in compounds haven't been checked against measurements. In tests, a final mesh 1.6 times as dense moved 9 barriers by 0.01 eV on average (0.4% of their size, and 0.03 eV at most), and 21 vacancies' formation energies by 0.03 eV on average (1.4% of their size, and 0.13 eV at most). Cells of twice the size moved 14 barriers by 0.09 eV on average (3.0% of their size, and 0.39 eV at most), and 12 vacancies' formation energies by 0.07 eV on average (2.3% of their size, and 0.29 eV at most). VASP in our DFT code's place moved 7 barriers by 0.01 eV on average (0.3% of their size, and 0.02 eV at most), and 4 vacancies' formation energies by 0.01 eV on average (0.3% of their size, and 0.02 eV at most). The search can miss a lower path or form. Of 53 routes that a test searched again, twice as hard and with other potentials, 4 ended with a saddle or a resting form over 0.1 eV lower, and 2 with one that much higher, by up to 23% of the barrier. ", "host": {"name": "C49 TiSi₂", "structure": "ZrSi₂ type (C49)", "space_group": "Cmcm (63)", "r²SCAN lattice constants, Å": [3.527, 13.514, 3.565], "r²SCAN bulk modulus, GPa": 139, "supercell": "120 sites, at least 13.2 Å from their images", "formation energy, eV per atom": {"r²SCAN": -0.55, "PBEsol": -0.67, "RPBE": -0.52, "optB86b-vdW": -0.57}, "r²SCAN mean Bader charges, e": {"Ti": 1.25, "Si": -0.62}, "r²SCAN chemical potentials, in eV from the pure elements'": {"Ti-rich (where Si vacancies cost nothing)": {"Ti": -0.25, "Si": -0.71}, "Si-rich": {"Ti": -1.66, "Si": 0.0}}}, "values": {"migration barrier, eV": {"r²SCAN": 2.36, "PBEsol": 2.34, "RPBE": 2.18, "optB86b-vdW": 2.29}, "solution energy, eV": {"r²SCAN": 1.67, "PBEsol": 1.72, "RPBE": 1.58, "optB86b-vdW": 1.64}, "highest saddle over the guest's own element, eV": {"r²SCAN": 4.03, "PBEsol": 4.06, "RPBE": 3.75, "optB86b-vdW": 3.93}, "directions": "That barrier is for travel along [0 0 1] or any equivalent.", "migration barrier within the (0 1 0) plane or any equivalent, eV": {"r²SCAN": 2.44, "PBEsol": 2.43, "RPBE": 2.27, "optB86b-vdW": 2.36}, "migration barrier in all three dimensions, eV": {"r²SCAN": 2.85, "PBEsol": 2.68, "RPBE": 2.57, "optB86b-vdW": 2.53}, "agreement": "r²SCAN, PBEsol, RPBE and optB86b-vdW put the migration barrier from 2.18 to 2.36 eV, a spread of 8% of r²SCAN's value."}, "rates": {"about": "Each is log₁₀ of a rate in s⁻¹, as ν exp(−E/kT) with that functional's energy. ν is 6.3 THz, the frequency in a sine-shaped well of the limiting hop's r²SCAN height, length and mass. That leaves out the entropy and the number of equivalent hops, which can add two or more decades, and an error of 0.1 eV is 0.75 decades at 400 °C.", "one interstitial's passages over the highest saddle": {"100 °C": {"r²SCAN": -19.0, "PBEsol": -18.8, "RPBE": -16.6, "optB86b-vdW": -18.1}, "400 °C": {"r²SCAN": -4.8, "PBEsol": -4.7, "RPBE": -3.5, "optB86b-vdW": -4.3}, "800 °C": {"r²SCAN": 1.7, "PBEsol": 1.8, "RPBE": 2.6, "optB86b-vdW": 2.1}}}, "the lowest form, in r²SCAN": {"form": "The guest lies off the sites, 1.74 Å from the nearest.", "guest's nearest atoms' distances, Å": {"Si": [2.08, 2.14, 2.14, 2.15, 2.15], "Ti": [2.7, 2.7, 2.7, 2.7]}, "guest's Bader charge, e": 1.47, "guest's Bader volume, Å³": 2.1, "guest's moment, μB": 0.0, "relaxation volume, Å³": 9.8, "atoms around the guest (x y z from it, Å)": "Si 0.00 2.08 0.00; Si 1.92 -0.93 0.00; Si -1.92 -0.93 0.00; Si 0.00 -0.93 1.94; Si 0.00 -0.93 -1.94; Ti 1.73 1.11 1.75; Ti 1.73 1.11 -1.75; Ti -1.73 1.11 1.75; Ti -1.73 1.11 -1.75; Ti 0.00 -2.81 0.00"}, "the highest saddle, in r²SCAN": {"on a hop in which": "the guest moves 1.87 Å, an atom of Si moves 1.49 Å and an atom of Si moves 1.49 Å", "guest's nearest atoms' distances, Å": {"Si": [2.03, 2.03, 2.59, 2.59], "Ti": [2.46, 2.46, 2.46, 2.46]}, "guest's Bader charge, e": 1.17, "guest's Bader volume, Å³": 3.8, "guest's moment, μB": 0.0, "relaxation volume, Å³": 12.3, "atoms around the guest (x y z from it, Å)": "Si 0.00 -1.78 -0.96; Si 0.00 1.78 0.96; Ti -1.78 -1.46 0.86; Ti 1.78 -1.46 0.86; Ti -1.78 1.46 -0.86; Ti 1.78 1.46 -0.86; Si 0.00 -0.60 2.52; Si 0.00 0.60 -2.52"}, "path": {"about": "Energies here are r²SCAN's with the quicker settings, over form A, which is the lowest with the final ones. These hops can be repeated without end, and each round advances the guest by 1.78 Å along [0 0 1] on average.", "forms": {"A": {"energy, eV": 0.0, "form": "The guest lies off the sites, 1.74 Å from the nearest."}, "B": {"energy, eV": 1.04, "form": "The guest is on a site of Si, 0.51 Å from its centre. An atom of Si lies off the sites, 2.03 Å from the guest."}}, "hops": [{"from": "B", "to": "B", "in which": "the guest moves 1.87 Å, an atom of Si moves 1.49 Å and an atom of Si moves 1.49 Å", "top, eV": 2.34}]}, "run_times": ["r²SCAN relaxation of the perfect supercell, in our DFT code (120 atoms): 64 s on 16 vCPUs (AMD EPYC).", "r²SCAN single points at the full cutoff, on the fine mesh with a search for lower electronic states, and on the coarse mesh, in our DFT code, 7 runs (120 to 121 atoms): 25 to 35 s each on one H100.", "single points in PBEsol, RPBE, optB86b-vdW, in our DFT code, 2 runs (120 to 121 atoms): 12 to 37 s each on one H100.", "relaxations of a reference crystal or molecule in each functional, in our DFT code, 8 runs (2 to 8 atoms): 5 to 69 s each on 8 vCPUs (AMD EPYC).", "a search for forms and paths with the learned potential PET-OMat-S 1.0, which only proposes structures (121 atoms): 531 s on 8 vCPUs (Intel Xeon).", "a stretch of the search for the lowest path, which is many r²SCAN relaxations and elastic bands, in our DFT code (121 atoms): 350 s on one H100."]}